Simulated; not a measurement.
{"material": "R-3c AlF₃(01-12) on Fm-3m PbSe(100)", "family": "junctions of semiconductors and insulators", "design": {"substrate": "PbSe", "film": "AlF3", "fit": 1}, "method": "One abrupt interface between two stoichiometric slabs in vacuum, at 0 K, with the film strained to the substrate. Indices are on the axes of each space group's standard setting. Each crystal was relaxed beforehand in r²SCAN+rVV10 in VASP. The learned potential PET-MAD ranked its faces and endings, and with D3 chose the arrangement, and but for magnetic metals and some other magnets set the film's thinning and inner displacements and each slab's far face, which DFT holds as they are. r²SCAN+rVV10 in our DFT code (PAW, 480 eV, dipole correction) relaxed up to 6 Å on each side of the interface, and the same atoms of each slab alone, for up to three pairs of endings. The values are those of the pair with the highest work of separation less the cost of its two cuts, which is the potential's. Band edges are those of the unstrained bulk crystals in HSE06, plus any spin–orbit shift, lined up by the atoms' potentials in each slab's middle, and followed to the interface along any field there. The spin–orbit shifts of PbSe are HSE06's own, on that build. They're how far the whole zone's edges move, against the mean potential, when the coupling is turned on.", "check_against_measurements": {"summary": "The valence offsets were compared with published measurements on 103 pairs, whatever face was measured, and the conduction offsets on 40, many of them derived from measured gaps. They were 0.91 and 0.93 eV off (root mean square). Half of the valence offsets were within 0.38 eV, but 19 missed by over 1 eV, and the worst by 3.9 eV. Sorted afterwards, those with a face that is said to be made neutral by a partly filled plane, or with a warning of a field, did no better than predicting no change, and those with a gap of over 6 eV were about 1.2 eV off. The work and the dipole are unchecked. About a fifth of the library was added after this comparison: most of its magnets, ordered alloys and semimetals, every crystal of over 24 atoms, and those with Pr, Nd or a noble gas.", "properties": {"valence offset": {"bar": "missed, with a mean error in a change of 0.92 eV, against a bar of 0.35 and 1.76 for predicting no change", "least_change_taken_as_resolved": "0.95 eV"}, "conduction offset": {"bar": "missed, with a mean error in a change of 0.70 eV, against a bar of 0.35 and 1.42 for predicting no change", "least_change_taken_as_resolved": "0.95 eV"}}}, "known_limit": "Our DFT code often warns that a k-mesh, which is shifted off Γ, lacks the crystal's symmetry. For 107 bulk crystals with that warning, the HSE06 gaps were within 0.1 eV of VASP's. Its effect on the slabs is untested.", "warnings": ["Nothing tests how far the two crystals would react in time, or whether this interface could be grown. Other faces, endings or oxygen contents can give very different values."], "caution": "Some of these results are doubtful; see the notes after them.", "substrate": {"formula": "PbSe", "space_group": "Fm-3m", "lattice_lengths_A": [6.145, 6.145, 6.145], "face": "(100)", "cells_in_the_ending": 1, "outer_planes_before_relaxing": "PbSe, PbSe at 3.1 Å", "on_the_relaxed_bare_face": "each element's outermost atom lies at a depth of 0.0 Å for Se and 0.1 Å for Pb", "hse06_gap_eV": 0.15, "r2scan_rvv10_gap_without_spin_orbit_coupling_eV": 0.57, "spin_orbit_coupling_included": true, "bare_ionisation_energy_eV": 4.53, "bare_electron_affinity_eV": 4.37}, "film": {"formula": "AlF3", "space_group": "R-3c", "lattice_lengths_A": [4.795, 4.795, 12.48], "face": "(01-12)", "cells_in_the_ending": 1, "outer_planes_before_relaxing": "F, F₂ at 1.4 Å, Al₂ at 1.7 Å, F₂ at 2.1 Å (the cut goes through a plane of F₂, and leaves it partly filled, with F)", "on_the_relaxed_bare_face": "each element's outermost atom lies at a depth of 0.0 Å for F and 1.6 Å for Al", "note": "The lattice lengths are the unstrained crystal's, and the bare levels the strained film's.", "hse06_gap_eV": 10.75, "r2scan_rvv10_gap_without_spin_orbit_coupling_eV": 9.22, "spin_orbit_coupling_included": false, "bare_ionisation_energy_eV": 13.54, "bare_electron_affinity_eV": 2.79}, "fit": "4 cells of AlF₃(01-12) on 5 of PbSe(100), with [01-1-1] along [01-3], in 94.4 Å² and 272 atoms; the film is strained by +1.3% and −2.8% in the plane and +0.3% along its normal", "values": {"valence_offset_eV": -9.2, "conduction_offset_eV": 1.39, "work_of_separation_J_per_m2": 0.22, "shortest_distance_across_A": 2.87, "interface_dipole_eV": -0.19, "alignment": "straddling (type I), with the lower conduction edge in PbSe and the higher valence edge in PbSe"}, "standard_errors": {}, "definitions": {"valence_offset_eV": "The film's valence edge less the substrate's.", "conduction_offset_eV": "The film's conduction edge less the substrate's.", "work_of_separation_J_per_m2": "The energy to part the interface into two relaxed slabs, with the film still strained.", "shortest_distance_across_A": "The shortest distance between an atom of the substrate and one of the film.", "interface_dipole_eV": "How far joining raises the film's levels against the substrate's, from where a common vacuum level puts them."}, "search": ["the learned potential PET-MAD, with D3's dispersion, relaxed 32 placings, and has a work of separation of 0.45 J/m² for this one", "PbSe ends, before relaxing and in one cell of its face, in PbSe, PbSe at 3.1 Å", "AlF₃ ends, before relaxing and in one cell of its face, in F, F₂ at 1.4 Å, Al₂ at 1.7 Å, F₂ at 2.1 Å (the cut goes through a plane of F₂, and leaves it partly filled, with F)"], "other_endings": [], "bonding": "shortest distance across 2.87 Å (F–Pb, the film's atom first); contacts within 1.17 times their covalent radii and 0.7 Å of both atoms' shortest: none", "structure": {"cell_A": [[4.345, 8.69, 0.0], [-8.69, 4.345, 0.0], [0.0, 0.0, 60.48]], "symbols": "Pb Se Pb Se Pb Se Pb Se Pb Se Pb Se Pb Se Pb Se Pb Se Pb Se Pb Se Pb Se Pb Se Pb Se Pb Se Pb Se Pb Se Pb Se Pb Se Pb Se Pb Se Pb Se Pb Se Pb Se Pb Se Pb Se Pb Se Pb Se Pb Se Pb Se Pb Se Pb Se Pb Se Pb Se Pb Se Pb Se Pb Se Pb Se Pb Se Pb Se F F F Al Al F F F F F F Al Al F F F F F F Al Al F F F F F F Al Al F F F F F F Al Al F F F F F F Al Al F F F F F F Al Al F F F F F F Al Al F F F F F F Al Al F F F F F F Al Al F F F F F F Al Al F F F F F F Al Al F F F F F F Al Al F F F F F F Al Al F F F F F F Al Al F F F F F F Al Al F F F F F F Al Al F F F F F F Al Al F F F F F F Al Al F F F F F F Al Al F F F F F F Al Al F F F F F F Al Al F F F F F F Al Al F F F F F F Al Al F F F", "substrate_atoms": 80, "positions_from_the_learned_potential_A": [[-2.18, 6.52, 7.81], [-4.35, 4.34, 7.79], [-4.35, 4.34, 10.68], [-2.18, 6.51, 10.69], [-2.17, 6.52, 13.89], [-4.35, 4.35, 13.89], [-4.35, 4.35, 16.96], [-2.17, 6.52, 16.96], [-2.17, 6.52, 20.04], [-4.35, 4.35, 20.04], [-4.35, 4.35, 23.11], [-2.17, 6.52, 23.11], [-2.17, 6.47, 26.29], [-4.37, 4.33, 26.27], [-4.42, 4.23, 29.27], [-2.13, 6.46, 29.12], [-2.18, 10.86, 7.81], [-4.35, 8.68, 7.79], [-4.35, 8.69, 10.68], [-2.18, 10.86, 10.69], [-2.17, 10.86, 13.89], [-4.35, 8.69, 13.89], [-4.35, 8.69, 16.96], [-2.17, 10.86, 16.96], [-2.17, 10.86, 20.04], [-4.35, 8.69, 20.04], [-4.35, 8.69, 23.11], [-2.17, 10.86, 23.11], [-2.21, 10.86, 26.32], [-4.34, 8.66, 26.3], [-4.22, 8.56, 29.29], [-2.22, 10.84, 29.16], [-6.52, 6.52, 7.81], [-4.35, 13.03, 7.79], [4.34, 8.69, 10.68], [-6.52, 6.51, 10.69], [-6.52, 6.52, 13.89], [0.0, 0.0, 13.89], [0.0, 0.0, 16.96], [-6.52, 6.52, 16.96], [-6.52, 6.52, 20.04], [0.0, 0.0, 20.04], [0.0, 0.0, 23.11], [-6.52, 6.52, 23.11], [-6.51, 6.51, 26.38], [-0.0, 0.02, 26.27], [-0.07, 0.07, 29.27], [-6.52, 6.52, 29.31], [2.17, 6.52, 7.81], [-0.0, 4.34, 7.79], [-0.0, 4.34, 10.68], [2.17, 6.51, 10.69], [2.17, 6.52, 13.89], [0.0, 4.35, 13.89], [0.0, 4.35, 16.96], [2.17, 6.52, 16.96], [2.17, 6.52, 20.04], [0.0, 4.35, 20.04], [0.0, 4.35, 23.11], [2.17, 6.52, 23.11], [2.22, 6.51, 26.32], [0.03, 4.34, 26.27], [0.12, 4.41, 29.27], [2.21, 6.56, 29.16], [-2.18, 2.17, 7.81], [-0.0, 8.68, 7.79], [-0.0, 8.69, 10.68], [-2.18, 2.17, 10.69], [-2.17, 2.17, 13.89], [0.0, 8.69, 13.89], [0.0, 8.69, 16.96], [-2.17, 2.17, 16.96], [-2.17, 2.17, 20.04], [0.0, 8.69, 20.04], [0.0, 8.69, 23.11], [-2.17, 2.17, 23.11], [-2.17, 2.21, 26.31], [0.0, 8.69, 26.24], [0.02, 8.66, 29.12], [-2.2, 2.21, 29.16], [-4.41, 12.33, 52.69], [-2.22, 1.32, 51.29], [-1.58, 3.67, 51.34], [-4.04, 11.98, 51.11], [-0.82, 2.19, 50.74], [0.72, 3.02, 50.66], [0.1, 0.7, 50.59], [-1.32, 2.36, 49.1], [0.63, 9.52, 49.24], [0.84, 2.22, 47.78], [3.63, 8.98, 47.79], [-0.9, 2.02, 47.39], [-4.16, 11.8, 47.47], [-2.66, 1.83, 47.08], [-1.1, 3.77, 47.08], [-4.63, 11.93, 45.69], [-0.53, 1.72, 45.69], [1.84, 9.66, 44.3], [-1.89, 3.37, 44.31], [-4.25, 11.63, 43.96], [-0.99, 1.86, 43.96], [0.52, 2.75, 43.62], [-0.1, 0.34, 43.61], [-1.46, 1.99, 42.22], [0.47, 9.16, 42.22], [0.67, 1.88, 40.83], [3.46, 8.63, 40.84], [-1.08, 1.68, 40.49], [-4.34, 11.46, 40.49], [-2.83, 1.49, 40.15], [-1.27, 3.43, 40.14], [-4.8, 11.59, 38.76], [-0.7, 1.38, 38.76], [1.69, 9.27, 37.35], [-2.07, 2.99, 37.36], [-4.42, 11.27, 37.08], [-1.15, 1.49, 37.01], [0.36, 2.37, 36.64], [4.08, 8.65, 36.64], [-1.62, 1.63, 35.2], [0.36, 8.76, 35.34], [0.48, 1.59, 33.79], [3.27, 8.24, 33.92], [-1.29, 1.31, 33.42], [-0.16, 8.89, 33.71], [1.25, 9.76, 33.13], [-1.59, 3.09, 33.07], [-0.88, 0.89, 31.82], [-6.59, 7.98, 52.69], [-0.05, 5.66, 51.29], [0.6, 8.01, 51.34], [-6.21, 7.63, 51.11], [1.35, 6.54, 50.74], [2.89, 7.37, 50.66], [2.27, 5.05, 50.59], [0.85, 6.71, 49.1], [-1.54, 5.17, 49.24], [3.01, 6.56, 47.78], [1.45, 4.63, 47.79], [1.27, 6.37, 47.39], [-6.33, 7.46, 47.47], [-0.48, 6.18, 47.08], [1.07, 8.11, 47.08], [-6.8, 7.59, 45.69], [1.64, 6.07, 45.69], [-0.33, 5.31, 44.3], [0.28, 7.72, 44.31], [-6.43, 7.29, 43.96], [1.18, 6.2, 43.96], [2.69, 7.09, 43.62], [2.07, 4.68, 43.61], [0.71, 6.33, 42.22], [-1.7, 4.81, 42.22], [2.84, 6.22, 40.83], [1.28, 4.29, 40.84], [1.09, 6.03, 40.49], [-6.51, 7.12, 40.49], [-0.66, 5.83, 40.15], [0.9, 7.77, 40.14], [-6.98, 7.24, 38.76], [1.47, 5.72, 38.76], [-0.48, 4.93, 37.34], [0.11, 7.34, 37.34], [-6.59, 6.92, 37.09], [1.02, 5.83, 37.01], [2.54, 6.72, 36.64], [1.91, 4.31, 36.64], [0.6, 5.98, 35.18], [-1.8, 4.41, 35.36], [2.64, 5.95, 33.61], [1.1, 3.9, 33.91], [0.85, 5.65, 33.39], [-2.35, 4.54, 33.75], [-0.97, 5.45, 33.18], [0.57, 7.43, 33.04], [1.06, 5.18, 31.76], [-0.07, 10.16, 52.69], [-6.57, 3.49, 51.29], [-5.92, 5.84, 51.34], [0.31, 9.81, 51.11], [-5.17, 4.37, 50.74], [-3.63, 5.19, 50.66], [-4.25, 2.87, 50.59], [-5.67, 4.53, 49.1], [-3.72, 11.69, 49.24], [-3.5, 4.39, 47.78], [-0.72, 11.15, 47.79], [-5.25, 4.2, 47.39], [0.19, 9.63, 47.47], [-7.0, 4.01, 47.08], [-5.45, 5.94, 47.08], [-0.29, 9.76, 45.69], [-4.88, 3.9, 45.69], [-2.5, 11.83, 44.3], [-6.23, 5.55, 44.31], [0.09, 9.46, 43.96], [-5.34, 4.03, 43.96], [-3.83, 4.92, 43.62], [-4.45, 2.51, 43.61], [-5.8, 4.16, 42.22], [-3.87, 11.33, 42.22], [-3.67, 4.05, 40.83], [-0.89, 10.81, 40.84], [-5.42, 3.86, 40.49], [0.01, 9.29, 40.49], [-7.17, 3.66, 40.15], [-5.62, 5.6, 40.14], [-0.46, 9.42, 38.76], [-5.05, 3.55, 38.76], [-2.66, 11.44, 37.35], [-6.42, 5.16, 37.35], [-0.08, 9.09, 37.08], [-5.5, 3.65, 37.01], [-3.99, 4.54, 36.63], [-0.26, 10.82, 36.63], [-5.98, 3.74, 35.2], [-3.99, 10.91, 35.35], [-3.86, 3.69, 33.91], [-1.09, 10.39, 33.74], [-5.62, 3.5, 33.42], [-4.49, 11.11, 33.72], [-3.09, 11.97, 33.1], [-5.92, 5.28, 33.15], [-5.12, 3.33, 31.8], [-2.24, 5.81, 52.69], [-4.4, 7.83, 51.29], [-3.75, 10.19, 51.34], [-1.86, 5.46, 51.11], [-2.99, 8.71, 50.74], [-1.46, 9.54, 50.66], [-2.07, 7.22, 50.59], [-3.5, 8.88, 49.1], [-5.89, 7.34, 49.24], [-1.33, 8.74, 47.78], [-2.89, 6.8, 47.79], [-3.08, 8.54, 47.39], [-1.98, 5.29, 47.47], [-4.83, 8.35, 47.08], [-3.27, 10.29, 47.08], [-2.46, 5.42, 45.69], [-2.7, 8.24, 45.69], [-4.68, 7.48, 44.3], [-4.06, 9.89, 44.31], [-2.08, 5.11, 43.96], [-3.17, 8.37, 43.96], [-1.66, 9.27, 43.62], [-2.27, 6.86, 43.61], [-3.63, 8.5, 42.22], [-6.05, 6.98, 42.22], [-1.5, 8.4, 40.83], [-3.06, 6.46, 40.84], [-3.25, 8.2, 40.49], [-2.17, 4.94, 40.49], [-5.0, 8.01, 40.15], [-3.45, 9.94, 40.14], [-2.63, 5.07, 38.76], [-2.87, 7.9, 38.76], [-4.83, 7.1, 37.37], [-4.25, 9.5, 37.35], [-2.25, 4.75, 37.09], [-3.33, 8.0, 37.02], [-1.82, 8.89, 36.63], [-2.43, 6.48, 36.64], [-3.79, 8.09, 35.2], [-6.14, 6.57, 35.36], [-1.69, 8.05, 33.79], [-3.29, 6.04, 33.75], [-3.48, 7.84, 33.42], [-6.68, 6.76, 33.74], [-5.29, 7.64, 33.14], [-3.73, 9.63, 33.15], [-3.16, 7.65, 31.76]], "relaxed_positions_A": [[-2.18, 6.52, 7.81], [-4.35, 4.34, 7.79], [-4.35, 4.34, 10.68], [-2.18, 6.51, 10.69], [-2.17, 6.52, 13.89], [-4.35, 4.35, 13.89], [-4.35, 4.35, 16.96], [-2.17, 6.52, 16.96], [-2.17, 6.52, 20.04], [-4.35, 4.35, 20.04], [-4.35, 4.35, 23.11], [-2.17, 6.52, 23.11], [-2.14, 6.47, 26.26], [-4.35, 4.33, 26.23], [-4.38, 4.26, 29.17], [-2.12, 6.45, 29.15], [-2.18, 10.86, 7.81], [-4.35, 8.68, 7.79], [-4.35, 8.69, 10.68], [-2.18, 10.86, 10.69], [-2.17, 10.86, 13.89], [-4.35, 8.69, 13.89], [-4.35, 8.69, 16.96], [-2.17, 10.86, 16.96], [-2.17, 10.86, 20.04], [-4.35, 8.69, 20.04], [-4.35, 8.69, 23.11], [-2.17, 10.86, 23.11], [-2.18, 10.84, 26.28], [-4.33, 8.65, 26.26], [-4.24, 8.59, 29.2], [-2.2, 10.82, 29.21], [-6.52, 6.52, 7.81], [-4.35, 13.03, 7.79], [4.34, 8.69, 10.68], [-6.52, 6.51, 10.69], [-6.52, 6.52, 13.89], [0.0, 0.0, 13.89], [0.0, 0.0, 16.96], [-6.52, 6.52, 16.96], [-6.52, 6.52, 20.04], [0.0, 0.0, 20.04], [0.0, 0.0, 23.11], [-6.52, 6.52, 23.11], [-6.5, 6.51, 26.31], [0.02, 0.02, 26.23], [-0.02, 0.05, 29.17], [-6.51, 6.51, 29.39], [2.17, 6.52, 7.81], [-0.0, 4.34, 7.79], [-0.0, 4.34, 10.68], [2.17, 6.51, 10.69], [2.17, 6.52, 13.89], [0.0, 4.35, 13.89], [0.0, 4.35, 16.96], [2.17, 6.52, 16.96], [2.17, 6.52, 20.04], [0.0, 4.35, 20.04], [0.0, 4.35, 23.11], [2.17, 6.52, 23.11], [2.23, 6.51, 26.28], [0.05, 4.33, 26.24], [0.11, 4.38, 29.18], [2.23, 6.55, 29.21], [-2.18, 2.17, 7.81], [-0.0, 8.68, 7.79], [-0.0, 8.69, 10.68], [-2.18, 2.17, 10.69], [-2.17, 2.17, 13.89], [0.0, 8.69, 13.89], [0.0, 8.69, 16.96], [-2.17, 2.17, 16.96], [-2.17, 2.17, 20.04], [0.0, 8.69, 20.04], [0.0, 8.69, 23.11], [-2.17, 2.17, 23.11], [-2.15, 2.19, 26.28], [0.02, 8.68, 26.27], [0.04, 8.67, 29.14], [-2.19, 2.2, 29.2], [-4.44, 12.33, 52.66], [-2.25, 1.32, 51.25], [-1.6, 3.67, 51.3], [-4.06, 11.98, 51.07], [-0.85, 2.2, 50.71], [0.69, 3.02, 50.62], [0.07, 0.7, 50.55], [-1.35, 2.36, 49.06], [0.6, 9.52, 49.2], [0.82, 2.22, 47.74], [3.6, 8.98, 47.75], [-0.93, 2.02, 47.35], [-4.18, 11.81, 47.44], [-2.68, 1.83, 47.05], [-1.13, 3.77, 47.04], [-4.66, 11.94, 45.65], [-0.56, 1.73, 45.65], [1.82, 9.66, 44.26], [-1.91, 3.38, 44.27], [-4.28, 11.63, 43.92], [-1.02, 1.86, 43.92], [0.49, 2.75, 43.58], [-0.13, 0.34, 43.57], [-1.48, 1.99, 42.19], [0.45, 9.16, 42.19], [0.64, 1.88, 40.8], [3.43, 8.63, 40.8], [-1.1, 1.69, 40.45], [-4.36, 11.46, 40.45], [-2.85, 1.49, 40.11], [-1.3, 3.43, 40.11], [-4.83, 11.59, 38.72], [-0.73, 1.38, 38.72], [1.66, 9.29, 37.33], [-2.08, 3.01, 37.34], [-4.44, 11.27, 37.02], [-1.19, 1.5, 36.94], [0.33, 2.39, 36.62], [4.08, 8.67, 36.64], [-1.63, 1.66, 35.18], [0.3, 8.77, 35.29], [0.45, 1.61, 33.77], [3.28, 8.26, 33.92], [-1.3, 1.3, 33.35], [-0.19, 8.89, 33.64], [1.24, 9.75, 33.11], [-1.62, 3.08, 33.05], [-0.88, 0.83, 31.8], [-6.61, 7.99, 52.66], [-0.08, 5.66, 51.25], [0.57, 8.02, 51.3], [-6.24, 7.63, 51.07], [1.33, 6.54, 50.71], [2.86, 7.37, 50.62], [2.25, 5.05, 50.55], [0.82, 6.71, 49.06], [-1.57, 5.17, 49.2], [2.99, 6.57, 47.74], [1.43, 4.63, 47.75], [1.24, 6.37, 47.35], [-6.36, 7.46, 47.44], [-0.51, 6.18, 47.05], [1.05, 8.12, 47.04], [-6.83, 7.59, 45.65], [1.62, 6.07, 45.65], [-0.36, 5.31, 44.26], [0.26, 7.72, 44.27], [-6.45, 7.29, 43.92], [1.15, 6.2, 43.92], [2.66, 7.09, 43.58], [2.05, 4.69, 43.57], [0.69, 6.33, 42.19], [-1.73, 4.81, 42.19], [2.82, 6.23, 40.8], [1.26, 4.29, 40.8], [1.07, 6.03, 40.45], [-6.54, 7.12, 40.45], [-0.68, 5.84, 40.11], [0.87, 7.77, 40.11], [-7.0, 7.25, 38.72], [1.45, 5.73, 38.72], [-0.51, 4.95, 37.33], [0.08, 7.35, 37.33], [-6.62, 6.92, 37.02], [0.99, 5.84, 36.94], [2.51, 6.73, 36.63], [1.89, 4.32, 36.64], [0.56, 5.99, 35.18], [-1.83, 4.43, 35.32], [2.63, 5.97, 33.64], [1.1, 3.93, 33.96], [0.85, 5.64, 33.35], [-2.37, 4.55, 33.67], [-0.96, 5.45, 33.18], [0.55, 7.42, 33.02], [1.1, 5.13, 31.77], [-0.09, 10.16, 52.66], [-6.59, 3.49, 51.25], [-5.95, 5.84, 51.3], [0.28, 9.81, 51.07], [-5.19, 4.37, 50.71], [-3.65, 5.19, 50.62], [-4.27, 2.88, 50.55], [-5.69, 4.54, 49.06], [-3.74, 11.69, 49.2], [-3.53, 4.39, 47.74], [-0.74, 11.15, 47.75], [-5.27, 4.2, 47.35], [0.16, 9.63, 47.44], [-7.03, 4.01, 47.05], [-5.47, 5.94, 47.04], [-0.31, 9.76, 45.65], [-4.9, 3.9, 45.65], [-2.53, 11.83, 44.26], [-6.26, 5.55, 44.27], [0.07, 9.46, 43.92], [-5.36, 4.03, 43.92], [-3.85, 4.92, 43.58], [-4.47, 2.51, 43.57], [-5.83, 4.16, 42.19], [-3.9, 11.33, 42.19], [-3.7, 4.05, 40.8], [-0.91, 10.81, 40.8], [-5.45, 3.86, 40.45], [-0.02, 9.29, 40.45], [-7.2, 3.66, 40.11], [-5.64, 5.6, 40.11], [-0.48, 9.42, 38.72], [-5.07, 3.55, 38.72], [-2.69, 11.46, 37.34], [-6.44, 5.17, 37.33], [-0.1, 9.1, 37.02], [-5.54, 3.66, 36.95], [-4.02, 4.56, 36.63], [-0.28, 10.83, 36.63], [-6.03, 3.75, 35.2], [-4.04, 10.93, 35.31], [-3.87, 3.71, 33.94], [-1.1, 10.4, 33.71], [-5.62, 3.51, 33.37], [-4.51, 11.12, 33.65], [-3.08, 11.98, 33.09], [-5.93, 5.28, 33.16], [-5.05, 3.34, 31.8], [-2.27, 5.81, 52.66], [-4.42, 7.84, 51.25], [-3.77, 10.19, 51.3], [-1.89, 5.46, 51.07], [-3.02, 8.71, 50.71], [-1.48, 9.54, 50.62], [-2.1, 7.22, 50.55], [-3.52, 8.88, 49.06], [-5.92, 7.35, 49.2], [-1.36, 8.74, 47.74], [-2.92, 6.81, 47.75], [-3.1, 8.54, 47.35], [-2.01, 5.29, 47.44], [-4.85, 8.35, 47.05], [-3.3, 10.29, 47.04], [-2.48, 5.42, 45.65], [-2.73, 8.24, 45.65], [-4.7, 7.48, 44.26], [-4.09, 9.89, 44.27], [-2.11, 5.12, 43.92], [-3.19, 8.38, 43.92], [-1.68, 9.27, 43.58], [-2.3, 6.86, 43.57], [-3.66, 8.51, 42.19], [-6.07, 6.98, 42.19], [-1.53, 8.4, 40.8], [-3.09, 6.46, 40.8], [-3.28, 8.2, 40.45], [-2.19, 4.94, 40.45], [-5.03, 8.01, 40.11], [-3.47, 9.94, 40.11], [-2.66, 5.07, 38.72], [-2.9, 7.9, 38.72], [-4.86, 7.12, 37.35], [-4.26, 9.52, 37.32], [-2.27, 4.75, 37.02], [-3.36, 8.01, 36.95], [-1.84, 8.9, 36.62], [-2.45, 6.49, 36.63], [-3.81, 8.1, 35.19], [-6.2, 6.58, 35.32], [-1.72, 8.07, 33.81], [-3.29, 6.05, 33.74], [-3.49, 7.85, 33.36], [-6.7, 6.78, 33.66], [-5.3, 7.67, 33.14], [-3.75, 9.64, 33.15], [-3.13, 7.66, 31.74]], "largest_force_eV_per_A": 0.209}, "notes_on_the_results": {"warnings": ["Spin–orbit coupling may close or invert PbSe's gap, so its edges may be out by a few tenths of an eV.", "AlF₃'s bare levels, and so the dipole, are those of its partly filled plane, and may be far from a real surface's. So may the line-up, where the crystals hardly bond.", "The comparison with measurements had no search of the whole zone, and took every spin–orbit shift from r²SCAN, so it doesn't test how the edges of PbSe are found here."]}, "run_times": ["structure search with the learned potential PET-MAD and D3 (272 atoms): 1,307 s on 16 vCPUs (AMD EPYC).", "r²SCAN+rVV10 potentials and edges of a bulk crystal in our DFT code, 2 runs (2 to 8 atoms): 4 to 9 s each on 16 vCPUs (AMD EPYC).", "HSE06 band edges of a bulk crystal in our DFT code, 2 runs (2 to 8 atoms): 6 to 10 s each on 16 vCPUs (AMD EPYC, Intel Xeon).", "r²SCAN+rVV10 relaxation of a slab in our DFT code, 3 runs (80 to 272 atoms): 41 to 1,667 s each on 16 vCPUs (AMD EPYC).", "r²SCAN+rVV10 single point of a slab in our DFT code, 3 runs (80 to 272 atoms): 24 to 245 s each on 16 vCPUs (AMD EPYC, Intel Xeon).", "HSE06 band edges of PbSe, at listed points and over the zone, in our DFT code (2 atoms): 9 s on 16 vCPUs (Intel Xeon).", "HSE06 band edges of PbSe over the zone, without and with spin–orbit coupling, each started from r²SCAN, in our DFT code (2 atoms): 41 s on 16 vCPUs (Intel Xeon).", "HSE06 band edges of AlF₃, at listed points and over the zone, in our DFT code (8 atoms): 11 s on 16 vCPUs (AMD EPYC)."]}